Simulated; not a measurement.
{"material": "Pnma BaCO₃(001) on R3m MoS₂(0001)", "family": "junctions of semiconductors and insulators", "design": {"substrate": "MoS2 R3m", "film": "BaCO3", "fit": 1}, "method": "One abrupt interface between two stoichiometric slabs in vacuum, at 0 K, with the film strained to the substrate. Indices are on the axes of each space group's standard setting. Each crystal was relaxed beforehand in r²SCAN+rVV10 in VASP. The learned potential PET-MAD ranked its faces and endings, and with D3 chose the arrangement, and but for magnetic metals and some other magnets set the film's thinning and inner displacements and each slab's far face, which DFT holds as they are. r²SCAN+rVV10 in our DFT code (PAW, 480 eV, dipole correction) relaxed up to 6 Å on each side of the interface, and the same atoms of each slab alone, for up to three pairs of endings. The values are those of the pair with the highest work of separation less the cost of its two cuts, which is the potential's less what the bare slabs gain in DFT. Band edges are those of the unstrained bulk crystals in HSE06, plus any spin–orbit shift from r²SCAN in VASP, lined up by the atoms' potentials in each slab's middle, and followed to the interface along any field there.", "check_against_measurements": {"summary": "The valence offsets were compared with published measurements on 103 pairs, whatever face was measured, and the conduction offsets on 40, many of them derived from measured gaps. They were 0.91 and 0.93 eV off (root mean square). Half of the valence offsets were within 0.38 eV, but 19 missed by over 1 eV, and the worst by 3.9 eV. Sorted afterwards, those with a face that is said to be made neutral by a partly filled plane, or with a warning of a field, did no better than predicting no change, and those with a gap of over 6 eV were about 1.2 eV off. The work and the dipole are unchecked. About a fifth of the library was added after this comparison: most of its magnets, ordered alloys and semimetals, every crystal of over 24 atoms, and those with Pr, Nd or a noble gas.", "properties": {"valence offset": {"bar": "missed, with a mean error in a change of 0.92 eV, against a bar of 0.35 and 1.76 for predicting no change", "least_change_taken_as_resolved": "0.95 eV"}, "conduction offset": {"bar": "missed, with a mean error in a change of 0.70 eV, against a bar of 0.35 and 1.42 for predicting no change", "least_change_taken_as_resolved": "0.95 eV"}}}, "known_limit": "Our DFT code often warns that a k-mesh, which is shifted off Γ, lacks the crystal's symmetry. For 107 bulk crystals with that warning, the HSE06 gaps were within 0.1 eV of VASP's. Its effect on the slabs is untested.", "warnings": ["Nothing tests how far the two crystals would react in time, or whether this interface could be grown. Other faces, endings or oxygen contents can give very different values."], "substrate": {"formula": "MoS2", "space_group": "R3m", "lattice_lengths_A": [3.178, 3.178, 18.608], "face": "(0001)", "cells_in_the_ending": 1, "outer_planes_before_relaxing": "S, Mo at 1.6 Å", "on_the_relaxed_bare_face": "each element's outermost atom lies at a depth of 0.0 Å for S and 1.6 Å for Mo", "hse06_gap_eV": 1.41, "r2scan_rvv10_gap_without_spin_orbit_coupling_eV": 1.02, "spin_orbit_coupling_included": true, "bare_ionisation_energy_eV": 5.74, "bare_electron_affinity_eV": 4.32}, "film": {"formula": "BaCO3", "space_group": "Pnma", "lattice_lengths_A": [6.271, 5.323, 8.919], "face": "(001)", "cells_in_the_ending": 1, "outer_planes_before_relaxing": "BaO, O₂ at 0.9 Å, C₂ at 1.5 Å, O₂ at 2.1 Å", "on_the_relaxed_bare_face": "each element's outermost atom lies at a depth of 0.0 Å for O, 0.2 Å for Ba and 1.3 Å for C", "note": "The lattice lengths are the unstrained crystal's, and the bare levels the strained film's.", "hse06_gap_eV": 6.26, "r2scan_rvv10_gap_without_spin_orbit_coupling_eV": 4.91, "spin_orbit_coupling_included": true, "bare_ionisation_energy_eV": 5.63, "bare_electron_affinity_eV": -0.63}, "fit": "1 cell of BaCO₃(001) on 4 of MoS₂(0001), with [010] along [10-10], in 35.0 Å² and 98 atoms; the film is strained by +3.4% and +1.3% in the plane and −2.3% along its normal", "values": {"valence_offset_eV": -0.3, "conduction_offset_eV": 4.56, "work_of_separation_J_per_m2": 0.29, "shortest_distance_across_A": 3.18, "interface_dipole_eV": -0.4, "alignment": "straddling (type I), with the lower conduction edge in MoS₂ and the higher valence edge in MoS₂"}, "standard_errors": {}, "definitions": {"valence_offset_eV": "The film's valence edge less the substrate's.", "conduction_offset_eV": "The film's conduction edge less the substrate's.", "work_of_separation_J_per_m2": "The energy to part the interface into two relaxed slabs, with the film still strained.", "shortest_distance_across_A": "The shortest distance between an atom of the substrate and one of the film.", "interface_dipole_eV": "How far joining raises the film's levels against the substrate's, from where a common vacuum level puts them."}, "search": ["the learned potential PET-MAD, with D3's dispersion, relaxed 32 placings, and has a work of separation of 0.40 J/m² for this one", "MoS₂ ends, before relaxing and in one cell of its face, in S, Mo at 1.6 Å", "BaCO₃ ends, before relaxing and in one cell of its face, in BaO, O₂ at 0.9 Å, C₂ at 1.5 Å, O₂ at 2.1 Å"], "other_endings": [], "bonding": "shortest distance across 3.18 Å (O–S, the film's atom first); contacts within 1.17 times their covalent radii and 0.7 Å of both atoms' shortest: Ba–S 8.6 per nm² at 3.39–3.61 Å", "structure": {"cell_A": [[0.0, 5.504, 0.0], [-6.355, 0.0, 0.0], [0.0, 0.0, 60.48]], "symbols": "S Mo S S Mo S S Mo S S Mo S S Mo S S Mo S S Mo S S Mo S S Mo S S Mo S S Mo S S Mo S S Mo S S Mo S S Mo S S Mo S Ba O O O C C O O O Ba Ba O O O C C O O O Ba Ba O O O C C O O O Ba Ba O O O C C O O O Ba Ba O O O C C O O O Ba", "substrate_atoms": 48, "positions_from_the_learned_potential_A": [[-1.59, 0.93, 7.91], [-1.59, 2.76, 9.47], [-1.59, 0.93, 11.02], [-3.18, 0.0, 14.05], [-3.18, 1.83, 15.61], [-3.18, 0.0, 17.16], [-3.18, 1.83, 20.26], [-1.59, 0.92, 21.81], [-3.18, 1.83, 23.37], [-1.6, 0.91, 26.39], [-1.6, 2.76, 27.94], [-1.61, 0.92, 29.48], [-3.18, 3.68, 7.91], [-3.18, 0.01, 9.47], [-3.18, 3.68, 11.02], [-4.77, 2.75, 14.05], [-4.77, 4.59, 15.61], [-4.77, 2.75, 17.16], [-4.77, 4.59, 20.26], [-3.18, 3.67, 21.81], [-4.77, 4.59, 23.37], [-3.19, 3.67, 26.38], [-3.19, 5.49, 27.94], [-3.19, 3.67, 29.5], [-4.77, 0.93, 7.91], [-4.77, 2.76, 9.47], [-4.77, 0.93, 11.02], [-0.0, 0.0, 14.05], [-0.0, 1.83, 15.61], [-6.36, 0.0, 17.16], [-0.0, 1.83, 20.26], [-4.77, 0.92, 21.81], [-6.36, 1.83, 23.37], [-4.77, 0.92, 26.39], [-4.77, 2.75, 27.94], [-4.77, 0.92, 29.49], [-0.0, 3.68, 7.91], [-0.0, 0.01, 9.47], [-0.0, 3.68, 11.02], [-1.59, 2.75, 14.05], [-1.59, 4.59, 15.61], [-1.59, 2.75, 17.16], [-1.59, 4.59, 20.26], [-0.0, 3.67, 21.81], [-1.59, 4.59, 23.37], [-0.0, 3.67, 26.39], [-0.0, 5.5, 27.94], [-6.35, 3.67, 29.49], [-3.44, 1.77, 52.36], [-4.39, 4.53, 52.57], [-1.55, 0.15, 51.61], [-1.58, 3.41, 51.62], [-4.59, 4.52, 51.32], [-1.49, 4.53, 51.0], [-4.65, 0.13, 50.64], [-4.67, 3.4, 50.66], [-1.33, 4.52, 49.71], [-0.35, 1.78, 49.68], [-3.62, 4.52, 48.24], [-2.6, 1.73, 48.17], [-5.89, 0.64, 47.36], [-5.5, 2.84, 47.33], [-2.52, 1.74, 46.89], [-5.7, 1.74, 46.69], [-2.71, 0.64, 46.22], [-2.32, 2.84, 46.25], [-5.76, 1.73, 45.4], [-0.43, 4.5, 45.36], [-3.53, 1.75, 43.87], [-4.55, 4.51, 43.82], [-1.25, 0.1, 43.01], [-1.64, 3.41, 42.97], [-4.61, 4.5, 42.53], [-1.43, 4.51, 42.33], [-4.42, 0.09, 41.86], [-4.83, 3.4, 41.89], [-1.38, 4.51, 41.04], [-0.35, 1.75, 41.0], [-3.61, 4.5, 39.51], [-2.58, 1.74, 39.47], [-5.89, 0.64, 38.65], [-5.5, 2.84, 38.62], [-2.52, 1.74, 38.17], [-5.7, 1.74, 37.97], [-2.71, 0.64, 37.5], [-2.32, 2.84, 37.53], [-5.78, 1.74, 36.7], [-0.44, 4.51, 36.59], [-3.52, 1.77, 35.14], [-4.49, 4.5, 35.16], [-1.48, 0.13, 34.24], [-1.48, 3.41, 34.23], [-4.67, 4.51, 33.87], [-1.43, 4.53, 33.56], [-4.75, 0.14, 33.26], [-4.75, 3.39, 33.25], [-1.27, 4.53, 32.31], [-0.26, 1.77, 32.45]], "relaxed_positions_A": [[-1.59, 0.93, 7.91], [-1.59, 2.76, 9.47], [-1.59, 0.93, 11.02], [-3.18, 0.0, 14.05], [-3.18, 1.83, 15.61], [-3.18, 0.0, 17.16], [-3.18, 1.83, 20.26], [-1.59, 0.92, 21.81], [-3.18, 1.83, 23.37], [-1.6, 0.91, 26.43], [-1.6, 2.75, 27.98], [-1.61, 0.91, 29.52], [-3.18, 3.68, 7.91], [-3.18, 0.01, 9.47], [-3.18, 3.68, 11.02], [-4.77, 2.75, 14.05], [-4.77, 4.59, 15.61], [-4.77, 2.75, 17.16], [-4.77, 4.59, 20.26], [-3.18, 3.67, 21.81], [-4.77, 4.59, 23.37], [-3.19, 3.67, 26.42], [-3.19, 5.49, 27.99], [-3.19, 3.66, 29.55], [-4.77, 0.93, 7.91], [-4.77, 2.76, 9.47], [-4.77, 0.93, 11.02], [0.0, 0.0, 14.05], [0.0, 1.83, 15.61], [-6.36, 0.0, 17.16], [0.0, 1.83, 20.26], [-4.77, 0.92, 21.81], [-6.36, 1.83, 23.37], [-4.77, 0.91, 26.43], [-4.77, 2.75, 27.98], [-4.77, 0.92, 29.54], [-0.0, 3.68, 7.91], [-0.0, 0.01, 9.47], [-0.0, 3.68, 11.02], [-1.59, 2.75, 14.05], [-1.59, 4.59, 15.61], [-1.59, 2.75, 17.16], [-1.59, 4.59, 20.26], [0.0, 3.67, 21.81], [-1.59, 4.59, 23.37], [-0.01, 3.67, 26.43], [-0.01, 5.5, 27.98], [-6.36, 3.66, 29.53], [-3.45, 1.76, 52.34], [-4.39, 4.52, 52.55], [-1.55, 0.15, 51.6], [-1.58, 3.4, 51.61], [-4.59, 4.52, 51.3], [-1.49, 4.52, 50.98], [-4.66, 0.13, 50.62], [-4.67, 3.4, 50.64], [-1.33, 4.51, 49.69], [-0.35, 1.77, 49.67], [-3.62, 4.51, 48.22], [-2.61, 1.73, 48.15], [-5.89, 0.64, 47.34], [-5.5, 2.83, 47.32], [-2.53, 1.73, 46.87], [-5.7, 1.73, 46.67], [-2.72, 0.64, 46.2], [-2.32, 2.83, 46.23], [-5.76, 1.73, 45.38], [-0.43, 4.49, 45.34], [-3.53, 1.74, 43.85], [-4.56, 4.51, 43.8], [-1.25, 0.09, 42.99], [-1.64, 3.4, 42.95], [-4.61, 4.5, 42.52], [-1.43, 4.5, 42.31], [-4.42, 0.09, 41.84], [-4.83, 3.4, 41.87], [-1.38, 4.51, 41.02], [-0.35, 1.74, 40.98], [-3.61, 4.49, 39.49], [-2.59, 1.73, 39.45], [-5.89, 0.64, 38.63], [-5.5, 2.83, 38.6], [-2.53, 1.73, 38.16], [-5.7, 1.73, 37.96], [-2.72, 0.64, 37.49], [-2.32, 2.83, 37.51], [-5.78, 1.73, 36.67], [-0.44, 4.51, 36.61], [-3.53, 1.78, 35.15], [-4.52, 4.51, 35.11], [-1.48, 0.14, 34.25], [-1.49, 3.41, 34.24], [-4.65, 4.52, 33.82], [-1.43, 4.53, 33.57], [-4.71, 0.15, 33.21], [-4.71, 3.4, 33.18], [-1.26, 4.54, 32.32], [-0.27, 1.78, 32.51]], "largest_force_eV_per_A": 0.062}, "run_times": ["structure search with the learned potential PET-MAD and D3 (98 atoms): 244 s on 16 vCPUs (AMD EPYC).", "r²SCAN+rVV10 potentials and edges of a bulk crystal in our DFT code, 2 runs (3 to 20 atoms): 6 to 9 s each on 16 vCPUs (AMD EPYC).", "HSE06 band edges of a bulk crystal in our DFT code, 2 runs (3 to 20 atoms): 8 to 17 s each on 16 vCPUs (AMD EPYC).", "r²SCAN+rVV10 relaxation of a slab in our DFT code, 3 runs (48 to 98 atoms): 32 to 358 s each on 16 vCPUs (AMD EPYC).", "r²SCAN+rVV10 single point of a slab in our DFT code, 3 runs (48 to 98 atoms): 21 to 100 s each on 16 vCPUs (AMD EPYC)."]}